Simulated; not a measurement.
{"series": "Adsorption of the compounds MF3 on bare wurtzite ZnO(10-10)", "what_changes": "the central atom M", "about": "These values are gathered from the members' own records, and the series may have further members that aren't given here. A pair of members is compared in the methods that have both. The methods disagree on it if two put it in opposite orders, each by more than any stated margin, and it's otherwise too close to tell if one is within that margin. Signs are counted likewise. A percentage is null where the mean size is within the margin. Agreement between methods doesn't show that they're right.", "quantities": [{"quantity": "adsorption energy, in eV", "methods_and_checks": ["Plane-wave PAW DFT, with one adsorbate in a periodic slab's cell. A learned potential proposed the poses, r²SCAN+rVV10 relaxed the best, and the other functionals took its lowest structure, which they relaxed again on metals and left as it was elsewhere, so another form may be lower in them. Each value is for the lowest structure found in which the adsorbate stays whole, counted from the clean slab and the free adsorbate, and is negative for binding. A member that reacted in every start, or in effect in its lowest structure, is missing. Reactions weren't searched for and no barrier was calculated, so a member with no remark on a lower product may be only metastable too. Members can also differ in their cell, as each one's coverage shows, and unlike surfaces in their slab's thickness and in how fully they're ended."], "members": [{"member": "BF3", "note": "0.7 per nm²; B bonded to the surface's O at 1.49 Å; its class is unchecked against measurements", "r²SCAN+rVV10": -1.9, "rev-vdW-DF2": -1.57, "RPBE-D3": -1.49, "HSE06-D3": -1.85, "ωB97M-V": -1.96}, {"member": "NF3", "note": "0.7 per nm²; N partly bonded to the surface's Zn at 2.36 Å; the search also met a lower product of a reaction, at -2.95 eV in r²SCAN+rVV10; its class is unchecked against measurements", "r²SCAN+rVV10": -0.42, "rev-vdW-DF2": -0.26, "RPBE-D3": -0.17, "HSE06-D3": -0.3, "ωB97M-V": -0.38}, {"member": "ClF3", "note": "0.7 per nm²; Cl bonded to the surface's O at 1.89 Å; the search also met a lower product of a reaction, at -3.08 eV in r²SCAN+rVV10; its class is unchecked against measurements", "r²SCAN+rVV10": -2.15, "rev-vdW-DF2": -2.0, "RPBE-D3": -1.82, "HSE06-D3": -1.76, "ωB97M-V": -1.63}], "agreement": {"margin": 0.05, "all methods": {"on_each_member's_sign": {"agree": 3, "disagree": 0}, "on_each_pair's_order": {"agree": 2, "disagree": 1}}, "rev-vdW-DF2 against r²SCAN+rVV10": {"on_each_member's_sign": {"agree": 3, "disagree": 0}, "on_each_pair's_order": {"agree": 3, "disagree": 0}, "mean_difference": 0.213, "mean_absolute_difference_as_percent_of_the_mean_size": 14.3, "mean_absolute_difference_in_changes_between_members_as_percent_of_their_mean_size": 10.4}, "RPBE-D3 against r²SCAN+rVV10": {"on_each_member's_sign": {"agree": 3, "disagree": 0}, "on_each_pair's_order": {"agree": 3, "disagree": 0}, "mean_difference": 0.33, "mean_absolute_difference_as_percent_of_the_mean_size": 22.1, "mean_absolute_difference_in_changes_between_members_as_percent_of_their_mean_size": 9.2}, "HSE06-D3 against r²SCAN+rVV10": {"on_each_member's_sign": {"agree": 3, "disagree": 0}, "on_each_pair's_order": {"agree": 2, "disagree": 1}, "mean_difference": 0.187, "mean_absolute_difference_as_percent_of_the_mean_size": 12.5, "mean_absolute_difference_in_changes_between_members_as_percent_of_their_mean_size": 19.7}, "ωB97M-V against r²SCAN+rVV10": {"on_each_member's_sign": {"agree": 3, "disagree": 0}, "on_each_pair's_order": {"agree": 2, "disagree": 1}, "mean_difference": 0.167, "mean_absolute_difference_as_percent_of_the_mean_size": 13.9, "mean_absolute_difference_in_changes_between_members_as_percent_of_their_mean_size": 33.5}}}]}